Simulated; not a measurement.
{"reaction": "HfCpCl3 + SiH3NHSiH3 → Hf(N(SiH3)2)Cl3 + CpH", "site": "SiH3NHSiH3 stands for an imide bridge. The surface is silicon nitride.", "what": "Exchange. It breaks Hf–C and H–N, and makes Hf–N and H–C.", "abbreviations": {"CpH": "cyclopentadiene, C5H6", "Cp": "cyclopentadienyl, C5H5"}, "about": "In area-selective deposition, unwanted growth often starts at a few sites or flaws of the surface that should stay bare. This is one first reaction at such a site, of a precursor, a fragment of one, an inhibitor, a co-reactant or a by-product. The second reactant is a small molecule that stands for one site of a surface, and its other groups only cap the bonds that would go on into the solid. It's free in the gas, so it lacks the solid's stiffness, crowding and neighbouring sites, and a cap that bends round and binds can set a value or a trend. Each molecule is taken as a monomer, though some dimerise, as many of Al's do. The entropies and rates are those of two free molecules, so they don't give a chance of sticking to a surface. The reaction was listed by rule, so the same pair may react faster in another way, and its molecules may never have been made. A complex may be held by a cap, and needn't be the lowest. Formulas show which atoms were joined at the start, and no multiple bonds.", "method": {"program": "PySCF 2.15.1, in Gaussian basis sets with density fitting. Elements beyond Kr have scalar-relativistic core potentials, and lighter ones no relativity.", "search": "The learned potential OrbMol-v2 searched each molecule's shapes, conformers and spins. It sought the path from random guesses with the bonds half made, and by drawing the free molecules together, and followed each saddle down on both sides. Isomers of one complex are taken to interconvert freely.", "structures": "The lowest few forms of each molecule and the lowest path's saddles were relaxed in ωB97X-D3(BJ), in def2-TZVP with def2-SVP on C and H. So were that path's intermediates, and the reactants' complex and the deepest one where the potential binds them by over 34 kJ/mol, in one whole spin. That functional also gave the harmonic vibrations (by finite differences), the dipoles, the Mayer bond orders and the Hirshfeld charges, whose free atoms are spherical, spin-restricted Hartree–Fock ones.", "energies": "Single points on those structures in def2-TZVPD, with no counterpoise correction. ωB97M-V is the main method, and each molecule has the spin that is lowest in it. Open shells are unrestricted, and so is a singlet saddle, pair's complex or molecule with a partly filled d shell, where ωB97X-D3(BJ) finds that lower. Those states were tested for stability only in that functional, from which the others start. The d⁰ molecules of Cr, Ru and Os were tested too, unless a doubt says otherwise, but are taken as open shells only where all four functionals prefer that by 8 kJ/mol or more, since exact exchange favours it. Other singlet molecules are restricted and untested. r²SCAN has no exact exchange, and usually puts barriers too low. Spin–orbit coupling is left out, but for the levels of free O, OH and halogen atoms, which are from separate first-order PBE0 runs in our DFT code.", "CCSD(T)": "On restricted Hartree–Fock orbitals with a frozen core, in def2-TZVPP, plus MP2's change on going to def2-QZVPP. It isn't extrapolated to a complete basis. Transition metals' outer s and p shells, and the d shells of Ga to Br and In to I, are correlated in these valence bases with no counterpoise correction, which overbinds their saddles and complexes (by up to 26 kJ/mol, or 39%, in a few tests in MP2).", "thermal_terms": "Ideal gases at 1 bar, of rigid rotors with unscaled harmonic vibrations, each in one conformer. The entropy of modes under about 100 cm⁻¹ is damped by Grimme's formula. All the methods share these terms.", "rates": "Transition-state theory from the free reactants over each saddle, with Eckart's tunnelling. That is in series with their meeting, as hard spheres 5 Å across, and with the products' parting, by detailed balance with such a meeting (or for a single product, with its falling apart at kT/h). They're forward rates, in the limit of high pressure, with any complex in a steady state. An error of 10 kJ/mol changes one eightfold at 300 °C. The shared entropies' error can be tenfold too, and isn't in the spread."}, "known_errors": ["Against measurements on small molecules, ωB97M-V missed three of our five marks. Its reaction enthalpies are off by 7 kJ/mol on average (8%) in 27 cases with no transition metal, which passed, and by 20 (24%) in 14 with one, which missed. Its 16 rates of abstraction are off threefold on average, which passed. Its 12 other rates are off twentyfold, and their changes between like cases by 106%, which missed. The worst are its only two of transition metals: Ti(NMe2)4 with NH3 is ten million times too slow, for no known reason, and Fe(CO)4 with H2, which changes spin, 20,000 times too fast. Its 20 activation energies are off by 7 kJ/mol (42%), which missed. In that order CCSD(T), which lacks that Ti case, is off by 6%, 16%, elevenfold, eightfold and 21%. Four more cases have no calculated rate. Nearly all the rates are of silanes and germanes, and none is of Mo, W, Ru, Rh or Ir, nor of an exchange between centres, a silylation, an addition to an oxo or a transfer of O.", "In 47 random cases with a rate, most of them small, a separate search from other random starts gave one over ten times higher in 1 (2%), by 300,000 times, and over ten times lower in 2.", "DFT refines only the potential's lowest saddle for a stage, unless that fails. ", "No site's model was checked against a measurement on a surface. So a small difference between two sites may be chance."], "molecules": {"HfCpCl3": {"spin": "singlet", "reacting_bonds": ["Hf–C 2.47 Å, order 0.37; summed over that group's 5 donor atoms, 1.82"], "charges_e": ["Hf +0.56"], "dipole_D": 4.32, "symmetry_number": 1}, "SiH3NHSiH3": {"spin": "singlet", "reacting_bonds": ["H–N 1.01 Å, order 0.91"], "dipole_D": 0.92, "symmetry_number": 2}, "Hf(N(SiH3)2)Cl3": {"spin": "singlet", "reacting_bonds": ["Hf–N 2.01 Å, order 1.04"], "charges_e": ["Hf +0.66"], "dipole_D": 2.63, "symmetry_number": 1}, "CpH": {"spin": "singlet", "reacting_bonds": ["H–C 1.11 Å, order 0.92"], "dipole_D": 0.49, "symmetry_number": 2}}, "reaction_enthalpy_at_298_K_kJ_mol": {"ωB97M-V": 77.3, "PW6B95-D3(BJ)": 78.1, "PBE0-D3(BJ)": 74.7, "r²SCAN-D4": 68.8, "CCSD(T)": 72.6, "range": "9.3 kJ/mol, 13% of their mean size", "signs": "agree"}, "of_which_zero_point_kJ_mol": -2.9, "reaction_entropy_at_298_K_J_mol_K": -5.5, "ωB97M-V_reaction_free_energy_at_1_bar_kJ_mol": {"100 °C": 79.4, "200 °C": 80.2, "300 °C": 81.0, "400 °C": 81.8}, "paths": [{"whole_spin": "singlet", "tries": 128, "path": "The lowest found. A lower one may exist.", "stages": [{"saddle_between": "the reactants' complex and the products' complex, by descents on the potential, whose saddle is like this one", "imaginary_mode_cm-1": "1279i", "enthalpy_over_the_free_reactants_at_298_K_kJ_mol": {"ωB97M-V": 120.1, "PW6B95-D3(BJ)": 114.0, "PBE0-D3(BJ)": 104.3, "r²SCAN-D4": 100.5, "range": "19.6 kJ/mol, 18% of their mean size", "signs": "agree"}, "of_which_zero_point_kJ_mol": -8.5, "entropy_at_298_K_J_mol_K": -206.0, "parting": ["Hf–C 2.55 Å, order 0.40; summed over that group's 5 donor atoms, 0.68", "H–N 1.40 Å, order 0.28"], "forming": ["Hf–N 2.15 Å, order 0.70", "H–C 1.35 Å, order 0.55"], "other_bonds_between_the_two": ["Hf–Si 2.95 Å, order 0.21", "Hf–H 2.47 Å, order 0.15"], "charge_on_the_first_reactants_atoms_e": -0.02, "structure_Å": "Hf 0.00 0.00 0.00; C -3.70 0.11 0.27; H -4.50 -0.22 -0.40; C -3.36 1.49 0.56; H -4.01 2.35 0.37; C -2.31 1.46 1.54; H -1.84 2.33 2.01; C -1.90 0.13 1.69; H -1.18 -0.22 2.43; C -2.78 -0.71 0.90; H -2.74 -1.80 0.85; Cl 0.23 -2.23 0.77; Cl 1.19 1.50 1.34; Cl 1.54 -0.13 -1.79; Si -1.72 0.03 -2.40; H -1.03 0.22 -3.69; H -1.25 -1.24 -1.74; H -3.19 -0.07 -2.59; N -1.30 1.22 -1.21; H -2.41 1.47 -0.39; Si -0.78 2.83 -1.67; H -1.44 3.20 -2.95; H 0.69 2.90 -1.83; H -1.22 3.76 -0.60"}], "lowest_complexes_found": [{"what": "the reactants' complex", "enthalpy_over_the_free_reactants_at_298_K_kJ_mol": {"ωB97M-V": -36.0, "PW6B95-D3(BJ)": -46.2, "PBE0-D3(BJ)": -32.2, "r²SCAN-D4": -22.6, "range": "23.6 kJ/mol, 69% of their mean size", "signs": "agree"}, "entropy_at_298_K_J_mol_K": -217.0, "parting": ["Hf–C 2.47 Å, order 0.39; summed over that group's 5 donor atoms, 1.91", "H–N 1.02 Å, order 0.88"], "forming": ["Hf–N 2.38 Å, order 0.36", "H–C 3.23 Å, order 0.00"], "other_bonds_between_the_two": ["Hf–Si 3.02 Å, order 0.18", "Hf–H 2.44 Å, order 0.13"], "charge_on_the_first_reactants_atoms_e": -0.14}]}], "rates": {"°C": [100, 200, 300, 400], "log10_rate_constant_cm3_per_molecule_and_s": {"ωB97M-V": [-33.5, -29.9, -27.5, -25.8], "PW6B95-D3(BJ)": [-32.6, -29.2, -26.9, -25.3], "PBE0-D3(BJ)": [-31.3, -28.2, -26.1, -24.5], "r²SCAN-D4": [-30.7, -27.7, -25.7, -24.2], "range": [2.8, 2.2, 1.8, 1.6]}, "ωB97M-V_log10_chance_per_collision": [-23.9, -20.4, -18.0, -16.3], "ωB97M-V_limited_at_300_°C_by": "a saddle", "ωB97M-V_tunnelling_factor_at_the_highest_saddle": [3.2, 2.0, 1.6, 1.4]}, "doubts": ["Some of these results are doubtful; see the notes after them."], "notes_on_the_results": {"doubts": ["The highest saddle is also held by another of the model's groups (Hf–H 2.47 Å, order 0.15). Unless that is a neighbouring group of the site itself, a surface may not offer it, so the saddle may lie too low."]}, "run_times": ["search over shapes, conformers and spins, with the learned potential OrbMol-v2, 4 runs (10 to 14 atoms): 15 to 55 s each on 4 vCPUs (AMD EPYC, Intel Xeon).", "ωB97X-D3(BJ) relaxations and vibrations, and single points in four functionals, in PySCF, 2 runs (13 to 14 atoms): 979 to 1,043 s each on 8 vCPUs (AMD EPYC, Intel Xeon).", "ωB97X-D3(BJ) relaxations and vibrations, and single points in four functionals, in PySCF, 2 runs (10 to 11 atoms): 154 s each on 4 vCPUs (AMD EPYC, Intel Xeon).", "search for a reaction's path, with the learned potential OrbMol-v2, 2 runs (24 atoms): 781 to 1,404 s each on 16 vCPUs (AMD EPYC).", "ωB97X-D3(BJ) saddle search and vibrations, and single points in four functionals, in PySCF (24 atoms): 2,667 s on 16 vCPUs (AMD EPYC).", "ωB97X-D3(BJ) relaxation of a complex, its vibrations, and single points in four functionals, in PySCF (24 atoms): 3,809 s on 16 vCPUs (Intel Xeon).", "CCSD(T) in a triple-zeta basis, and MP2 in that and a quadruple-zeta one, in PySCF (14 atoms): 5,719 s on 32 vCPUs (AMD EPYC).", "CCSD(T) in a triple-zeta basis, and MP2 in that and a quadruple-zeta one, in PySCF, 2 runs (10 to 11 atoms): 98 to 295 s each on 8 vCPUs (AMD EPYC).", "CCSD(T) in a triple-zeta basis, and MP2 in that and a quadruple-zeta one, in PySCF (13 atoms): 3,502 s on 16 vCPUs (AMD EPYC)."]}